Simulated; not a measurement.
{"series": "The (001) films of TiSi2 (C54), with F on the upper face", "what_changes": "the thickness", "about": "These values are gathered from the members' own records, and the series may have further members that aren't given here. A pair of members is compared in the methods that have both. The methods disagree on it if two put it in opposite orders, each by more than any stated margin, and it's otherwise too close to tell if one is within that margin. Signs are counted likewise. A percentage is null where the mean size is within the margin. Agreement between methods doesn't show that they're right.", "quantities": [{"quantity": "the ballistic conductance per area along [1-10], in 1/(fΩ m²)", "methods_and_checks": ["Plane-wave DFT in VASP, for perfect, free-standing cuts through the crystal, relaxed in r²SCAN, and scaled to each other method's lattice. The cover has one atom in each repeat of the bare film, or 5.1 per nm². It's perfectly ordered, so it changes the bands but scatters nothing. Its atoms lie 4.8 Å apart, in rows that are 4.1 Å apart and run at 0° to [1-10] and 60° to [100]. Sizes are nominal. The ballistic conductance counts the open channels at 300 K, and isn't a resistivity. It hasn't been checked against measurements."], "members": [{"member": "0.64 nm, of Ti3FSi6", "note": "It has moments in r²SCAN, unlike the bulk in these runs. r²SCAN tends to overestimate a metal's moments, so they may be too large or spurious. The methods differ by over half on the largest moment, which is part of their spread.", "r²SCAN": 0.363, "PBEsol": 0.444, "RPBE": 0.436}, {"member": "1.07 nm, of Ti5FSi10", "note": "Of the bare film. It has moments in r²SCAN, unlike the bulk in these runs. r²SCAN tends to overestimate a metal's moments, so they may be too large or spurious. Of the bare film. The methods differ by over half on the largest moment, which is part of their spread.", "r²SCAN": 0.32, "PBEsol": 0.322, "RPBE": 0.327}, {"member": "1.70 nm, of Ti8FSi16", "r²SCAN": 0.413, "PBEsol": 0.415, "RPBE": 0.413}, {"member": "2.98 nm, of Ti14FSi28", "r²SCAN": 0.458, "PBEsol": 0.46, "RPBE": 0.456}], "agreement": {"margin": 0.02, "all methods": {"on_each_member's_sign": {"agree": 4, "disagree": 0}, "on_each_pair's_order": {"agree": 4, "disagree": 1, "too_close_to_tell": 1}}, "PBEsol against r²SCAN": {"on_each_member's_sign": {"agree": 4, "disagree": 0}, "on_each_pair's_order": {"agree": 4, "disagree": 1, "too_close_to_tell": 1}, "mean_difference": 0.0218, "mean_absolute_difference_as_percent_of_the_mean_size": 5.6, "mean_absolute_difference_in_changes_between_members_as_percent_of_their_mean_size": 51.1}, "RPBE against r²SCAN": {"on_each_member's_sign": {"agree": 4, "disagree": 0}, "on_each_pair's_order": {"agree": 4, "disagree": 1, "too_close_to_tell": 1}, "mean_difference": 0.0195, "mean_absolute_difference_as_percent_of_the_mean_size": 5.3, "mean_absolute_difference_in_changes_between_members_as_percent_of_their_mean_size": 50.0}}}, {"quantity": "the ballistic conductance per area along [100], in 1/(fΩ m²)", "methods_and_checks": ["Plane-wave DFT in VASP, for perfect, free-standing cuts through the crystal, relaxed in r²SCAN, and scaled to each other method's lattice. The cover has one atom in each repeat of the bare film, or 5.1 per nm². It's perfectly ordered, so it changes the bands but scatters nothing. Its atoms lie 4.8 Å apart, in rows that are 4.1 Å apart and run at 0° to [1-10] and 60° to [100]. Sizes are nominal. The ballistic conductance counts the open channels at 300 K, and isn't a resistivity. It hasn't been checked against measurements."], "members": [{"member": "0.64 nm, of Ti3FSi6", "note": "It has moments in r²SCAN, unlike the bulk in these runs. r²SCAN tends to overestimate a metal's moments, so they may be too large or spurious. The methods differ by over half on the largest moment, which is part of their spread.", "r²SCAN": 0.415, "PBEsol": 0.482, "RPBE": 0.44}, {"member": "1.07 nm, of Ti5FSi10", "note": "Of the bare film. It has moments in r²SCAN, unlike the bulk in these runs. r²SCAN tends to overestimate a metal's moments, so they may be too large or spurious. Of the bare film. The methods differ by over half on the largest moment, which is part of their spread.", "r²SCAN": 0.385, "PBEsol": 0.386, "RPBE": 0.388}, {"member": "1.70 nm, of Ti8FSi16", "r²SCAN": 0.457, "PBEsol": 0.459, "RPBE": 0.454}, {"member": "2.98 nm, of Ti14FSi28", "r²SCAN": 0.53, "PBEsol": 0.533, "RPBE": 0.526}], "agreement": {"margin": 0.02, "all methods": {"on_each_member's_sign": {"agree": 4, "disagree": 0}, "on_each_pair's_order": {"agree": 5, "disagree": 1}}, "PBEsol against r²SCAN": {"on_each_member's_sign": {"agree": 4, "disagree": 0}, "on_each_pair's_order": {"agree": 5, "disagree": 1}, "mean_difference": 0.0183, "mean_absolute_difference_as_percent_of_the_mean_size": 4.1, "mean_absolute_difference_in_changes_between_members_as_percent_of_their_mean_size": 41.7}, "RPBE against r²SCAN": {"on_each_member's_sign": {"agree": 4, "disagree": 0}, "on_each_pair's_order": {"agree": 5, "disagree": 0, "too_close_to_tell": 1}, "mean_difference": 0.00525, "mean_absolute_difference_as_percent_of_the_mean_size": 2.0, "mean_absolute_difference_in_changes_between_members_as_percent_of_their_mean_size": 19.5}}}, {"quantity": "the adsorption energy over half a molecule, in eV", "methods_and_checks": ["Plane-wave DFT in VASP, for perfect, free-standing cuts through the crystal, relaxed in r²SCAN, and scaled to each other method's lattice. The cover has one atom in each repeat of the bare film, or 5.1 per nm². It's perfectly ordered, so it changes the bands but scatters nothing. Its atoms lie 4.8 Å apart, in rows that are 4.1 Å apart and run at 0° to [1-10] and 60° to [100]. Sizes are nominal. The ballistic conductance counts the open channels at 300 K, and isn't a resistivity. It hasn't been checked against measurements."], "members": [{"member": "0.64 nm, of Ti3FSi6", "note": "It has moments in r²SCAN, unlike the bulk in these runs. r²SCAN tends to overestimate a metal's moments, so they may be too large or spurious. The methods differ by over half on the largest moment, which is part of their spread.", "r²SCAN": -4.6, "PBEsol": -4.38, "RPBE": -4.2}, {"member": "1.07 nm, of Ti5FSi10", "note": "Of the bare film. It has moments in r²SCAN, unlike the bulk in these runs. r²SCAN tends to overestimate a metal's moments, so they may be too large or spurious. Of the bare film. The methods differ by over half on the largest moment, which is part of their spread.", "r²SCAN": -4.64, "PBEsol": -4.44, "RPBE": -4.25}, {"member": "1.70 nm, of Ti8FSi16", "r²SCAN": -4.68, "PBEsol": -4.44, "RPBE": -4.28}, {"member": "2.98 nm, of Ti14FSi28", "r²SCAN": -4.66, "PBEsol": -4.42, "RPBE": -4.26}], "agreement": {"margin": 0.03, "all methods": {"on_each_member's_sign": {"agree": 4, "disagree": 0}, "on_each_pair's_order": {"agree": 3, "disagree": 0, "too_close_to_tell": 3}}, "PBEsol against r²SCAN": {"on_each_member's_sign": {"agree": 4, "disagree": 0}, "on_each_pair's_order": {"agree": 3, "disagree": 0, "too_close_to_tell": 3}, "mean_difference": 0.225, "mean_absolute_difference_as_percent_of_the_mean_size": 4.8, "mean_absolute_difference_in_changes_between_members_as_percent_of_their_mean_size": 53.8}, "RPBE against r²SCAN": {"on_each_member's_sign": {"agree": 4, "disagree": 0}, "on_each_pair's_order": {"agree": 3, "disagree": 0, "too_close_to_tell": 3}, "mean_difference": 0.397, "mean_absolute_difference_as_percent_of_the_mean_size": 8.6, "mean_absolute_difference_in_changes_between_members_as_percent_of_their_mean_size": 11.5}}}]}